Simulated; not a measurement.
{"reaction": "ReCl5 + N2H4 → Re(NH2NH)Cl4 + HCl", "what": "Protolysis in the gas: the NH2NH of N2H4 takes the place of Cl on Re, and that leaves with its H.", "about": "One reaction of two uncharged molecules in the gas. The first is a precursor for atomic layer or chemical vapour deposition, a fragment of one or the product of its earlier exchanges, and the other a co-reactant, etchant, by-product or radical that it may meet. Such reactions run where doses overlap, and are only analogues of those on a surface. The reaction was listed by rule, so the same pair may react faster in another way, and its molecules may never have been made. Each is taken as a monomer, though some, such as BH3 and many of Al's, dimerise. Formulas show which atoms are joined, and no multiple bonds.", "method": {"program": "PySCF 2.15.1, in Gaussian basis sets with density fitting. Elements beyond Kr have scalar-relativistic core potentials, and lighter ones no relativity.", "search": "The learned potential OrbMol-v2 searched each molecule's shapes, conformers and spins. It sought the path from random guesses with the bonds half made, and by drawing the free molecules together, and followed each saddle down on both sides. Isomers of one complex are taken to interconvert freely.", "structures": "The lowest few forms of each molecule and the lowest path's saddles were relaxed in ωB97X-D3(BJ), in def2-TZVP with def2-SVP on C and H. So were that path's intermediates, and the reactants' complex and the deepest one where the potential binds them by over 34 kJ/mol, in one whole spin. That functional also gave the harmonic vibrations (by finite differences), the dipoles, the Mayer bond orders and the Hirshfeld charges, whose free atoms are spherical, spin-restricted Hartree–Fock ones. A structure that is marked as repeated is ωB97X-V's instead, as are its vibrations.", "energies": "Single points on those structures in def2-TZVPD, with no counterpoise correction. ωB97M-V is the main method, and each molecule has the spin that is lowest in it. Open shells are unrestricted, and so is a singlet saddle, pair's complex or molecule with a partly filled d shell, where ωB97X-D3(BJ) finds that lower. Those states were tested for stability only in that functional, from which the others start. The d⁰ molecules of Cr, Ru and Os were tested too, unless a doubt says otherwise, but are taken as open shells only where all four functionals prefer that by 8 kJ/mol or more, since exact exchange favours it. Other singlet molecules are restricted and untested. r²SCAN has no exact exchange, and usually puts barriers too low. Spin–orbit coupling is left out, but for the levels of free O, OH and halogen atoms, which are from separate first-order PBE0 runs in our DFT code.", "CCSD(T)": "On restricted Hartree–Fock orbitals with a frozen core, in def2-TZVPP, plus MP2's change on going to def2-QZVPP. It isn't extrapolated to a complete basis. Transition metals' outer s and p shells, and the d shells of Ga to Br and In to I, are correlated in these valence bases with no counterpoise correction, which overbinds their saddles and complexes (by up to 26 kJ/mol, or 39%, in a few tests in MP2).", "thermal_terms": "Ideal gases at 1 bar, of rigid rotors with unscaled harmonic vibrations, each in one conformer. The entropy of modes under about 100 cm⁻¹ is damped by Grimme's formula. All the methods share these terms.", "rates": "Transition-state theory from the free reactants over each saddle, with Eckart's tunnelling. That is in series with their meeting, as hard spheres 5 Å across, and with the products' parting, by detailed balance with such a meeting (or for a single product, with its falling apart at kT/h). They're forward rates, in the limit of high pressure, with any complex in a steady state. An error of 10 kJ/mol changes one eightfold at 300 °C. The shared entropies' error can be tenfold too, and isn't in the spread."}, "known_errors": ["Against measurements on small molecules, ωB97M-V missed three of our five marks. Its reaction enthalpies are off by 7 kJ/mol on average (8%) in 27 cases with no transition metal, which passed, and by 20 (24%) in 14 with one, which missed. Its 16 rates of abstraction are off threefold on average, which passed. Its 12 other rates are off twentyfold, and their changes between like cases by 106%, which missed. The worst are its only two of transition metals: Ti(NMe2)4 with NH3 is ten million times too slow, for no known reason, and Fe(CO)4 with H2, which changes spin, 20,000 times too fast. Its 20 activation energies are off by 7 kJ/mol (42%), which missed. In that order CCSD(T), which lacks that Ti case, is off by 6%, 16%, elevenfold, eightfold and 21%. Four more cases have no calculated rate. Nearly all the rates are of silanes and germanes, and none is of Mo, W, Ru, Rh or Ir, nor of an exchange between centres, a silylation, an addition to an oxo or a transfer of O.", "In 47 random cases with a rate, most of them small, a separate search from other random starts gave one over ten times higher in 1 (2%), by 300,000 times, and over ten times lower in 2.", "DFT refines only the potential's lowest saddle for a stage, unless that fails. "], "molecules": {"ReCl5": {"spin": "triplet", "other_spins_over_it_kJ_mol": {"singlet, as one determinant that mixes spins (⟨S²⟩ is 1.00 in ωB97M-V), so the pure spin's gap can be twice this": {"ωB97M-V": 32.3, "PW6B95-D3(BJ)": 27.5, "PBE0-D3(BJ)": 29.9, "r²SCAN-D4": 32.7}}, "reacting_bonds": ["Re–Cl 2.29 Å, order 1.04"], "charges_e": ["Re +0.46"], "dipole_D": 0.01, "symmetry_number": 6}, "N2H4": {"spin": "singlet", "reacting_bonds": ["H–N 1.02 Å, order 0.99"], "dipole_D": 2.04, "symmetry_number": 2}, "Re(NH2NH)Cl4": {"spin": "triplet", "other_spins_over_it_kJ_mol": {"singlet, as one determinant that mixes spins (⟨S²⟩ is 0.90 in ωB97M-V), so the pure spin's gap can be twice this": {"ωB97M-V": 29.9, "PW6B95-D3(BJ)": 24.1, "PBE0-D3(BJ)": 27.3, "r²SCAN-D4": 29.9}}, "reacting_bonds": ["Re–N 1.85 Å, order 1.42; summed over that group's 2 donor atoms, 1.52"], "charges_e": ["Re +0.47"], "dipole_D": 3.88, "symmetry_number": 1}, "HCl": {"spin": "singlet", "reacting_bonds": ["H–Cl 1.28 Å, order 0.99"], "dipole_D": 1.26, "symmetry_number": 1}}, "reaction_enthalpy_at_298_K_kJ_mol": {"ωB97M-V": -74.6, "PW6B95-D3(BJ)": -71.4, "PBE0-D3(BJ)": -76.7, "r²SCAN-D4": -79.9, "CCSD(T)": -86.7, "range": "15.3 kJ/mol, 20% of their mean size", "signs": "agree"}, "of_which_zero_point_kJ_mol": -10.8, "reaction_entropy_at_298_K_J_mol_K": -4.7, "ωB97M-V_reaction_free_energy_at_1_bar_kJ_mol": {"100 °C": -72.8, "200 °C": -72.5, "300 °C": -72.4, "400 °C": -72.5}, "paths": [{"whole_spin": "triplet", "tries": 200, "path": "The lowest found. A lower one may exist.", "stages": [{"saddle_between": "the reactants' complex and the products' complex, by descents in DFT", "imaginary_mode_cm-1": "1140i", "enthalpy_over_the_free_reactants_at_298_K_kJ_mol": {"ωB97M-V": -51.3, "PW6B95-D3(BJ)": -43.2, "PBE0-D3(BJ)": -54.5, "r²SCAN-D4": -58.9, "CCSD(T)": -57.7, "range": "15.7 kJ/mol, 30% of their mean size", "signs": "agree"}, "of_which_zero_point_kJ_mol": -6.1, "entropy_at_298_K_J_mol_K": -174.4, "parting": ["Re–Cl 2.57 Å, order 0.53", "H–N 1.31 Å, order 0.34"], "forming": ["Re–N 2.07 Å, order 0.77; summed over that group's 2 donor atoms, 1.37", "H–Cl 1.52 Å, order 0.56"], "charge_on_the_first_reactants_atoms_e": -0.45, "spin_on_them": 2.02, "structure_Å": "Re 0.00 0.00 0.00; Cl 1.21 0.95 2.05; Cl -0.01 -1.91 1.19; Cl 2.17 -0.27 -0.80; Cl -0.90 -1.13 -1.78; Cl -2.14 0.60 0.71; N 0.21 2.06 -0.08; H 1.10 1.90 0.87; H -0.64 2.50 0.26; N 0.07 1.63 -1.38; H 0.92 1.66 -1.94; H -0.79 1.90 -1.85"}]}], "rates": {"°C": [100, 200, 300, 400], "log10_rate_constant_cm3_per_molecule_and_s": {"ωB97M-V": [-9.4, -9.8, -10.4, -10.9], "PW6B95-D3(BJ)": [-9.7, -10.5, -11.2, -11.6], "PBE0-D3(BJ)": [-9.4, -9.6, -10.2, -10.7], "r²SCAN-D4": [-9.4, -9.4, -9.9, -10.4], "CCSD(T)": [-9.4, -9.5, -9.9, -10.5], "range": [0.3, 1.1, 1.3, 1.2]}, "ωB97M-V_log10_chance_per_collision": [0.0, -0.5, -1.2, -1.7], "ωB97M-V_limited_at_300_°C_by": "a saddle", "ωB97M-V_tunnelling_factor_at_the_highest_saddle": [1.0, 1.0, 1.0, 1.0]}, "doubts": ["An open 5d shell has strong spin–orbit coupling, which is left out, and can move these energies by tens of kJ/mol.", "Some of these results are doubtful; see the notes after them."], "notes_on_the_results": {"doubts": ["Its highest saddle lies below the free reactants in electronic energy, where transition-state theory overstates the rate. No barrier was sought on the way into the complex before it."]}, "run_times": ["search over shapes, conformers and spins, with the learned potential OrbMol-v2, 4 runs (2 to 10 atoms): 10 to 50 s each on 4 vCPUs (AMD EPYC, Intel Xeon).", "ωB97X-D3(BJ) relaxations and vibrations, and single points in four functionals, in PySCF, 2 runs (6 to 10 atoms): 3,388 to 3,505 s each on 16 vCPUs (AMD EPYC, Intel Xeon).", "ωB97X-D3(BJ) relaxations and vibrations, and single points in four functionals, in PySCF, 2 runs (2 to 6 atoms): 8 to 35 s each on 4 vCPUs (AMD EPYC).", "search for a reaction's path, with the learned potential OrbMol-v2, 2 runs (12 atoms): 299 to 518 s each on 16 vCPUs (AMD EPYC).", "ωB97X-D3(BJ) saddle search and vibrations, and single points in four functionals, in PySCF (12 atoms): 3,484 s on 16 vCPUs (AMD EPYC).", "ωB97X-D3(BJ) relaxation of a complex, its vibrations, and single points in four functionals, in PySCF (12 atoms): 2,822 s on 16 vCPUs (AMD EPYC).", "ωB97X-V relaxation of a complex, its vibrations, and single points in four functionals, in PySCF (12 atoms): 2,460 s on 32 vCPUs (Intel Xeon).", "CCSD(T) in a triple-zeta basis, and MP2 in that and a quadruple-zeta one, in PySCF, 2 runs (10 to 12 atoms): 8,420 to 22,957 s each on 32 vCPUs (AMD EPYC, Intel Xeon).", "CCSD(T) in a triple-zeta basis, and MP2 in that and a quadruple-zeta one, in PySCF (6 atoms): 4,475 s on 16 vCPUs (AMD EPYC).", "CCSD(T) in a triple-zeta basis, and MP2 in that and a quadruple-zeta one, in PySCF, 2 runs (2 to 6 atoms): 4 to 22 s each on 4 vCPUs (AMD EPYC)."]}